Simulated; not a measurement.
{"formula": "Rb2Y4Cu4S9", "space_group": "C2/m", "property": "band gap", "method": {"name": "HSE06, without phonons or spin–orbit coupling, but for the values that name the coupling", "program": "dft", "known_error": "In our tests on 80 compounds of Cu or Ag, HSE06 missed the measured gap by 0.35 eV on average, and was usually too narrow."}, "notes": ["Coordinates of k are in the reciprocal axes of the conventional cell."], "structure": {"cell": {"a": 13.843, "b": 3.953, "c": 15.968, "beta": 109.14}, "sites": [["Rb", "4i", 0.0277, 0, 0.7697], ["Y", "4i", 0.2327, 0, 0.604], ["Y", "4i", 0.3456, 0, 0.9461], ["Cu", "4i", 0.2489, 0, 0.229], ["Cu", "4i", 0.4324, 0, 0.54], ["S", "2a", 0, 0, 0], ["S", "4i", 0.1385, 0, 0.4263], ["S", "4i", 0.2966, 0, 0.1009], ["S", "4i", 0.3418, 0, 0.7772], ["S", "4i", 0.3914, 0, 0.3756]], "relaxed_in": "r²SCAN", "starting_structure": "a guess, made by putting other elements into another crystal's structure, and relaxing or resizing it with learned potentials"}, "values": {"band_gap_eV": 1.87, "gap_type": "indirect", "valence_top_at": "Γ", "conduction_bottom_at": "zone-boundary point k = (1, 0, 0)", "least_direct_gap_eV": 2.03, "least_direct_gap_at": "zone-boundary point k = (1, 0, −0.5)", "band_gap_with_spin_orbit_eV": 1.87}, "ground_state": {"method": "r²SCAN", "program": "dft", "energy_above_hull_meV_per_atom": 1, "band_gap_eV": 1.1, "magnetic_order": "none"}, "notes_on_the_results": {"notes": ["Spin–orbit coupling doesn't change the gap in r²SCAN on this structure, and so is taken not to change HSE06's."]}, "run_times": {"this_property": ["HSE06 single point with band energies (19 atoms, 48 k-points, bands at 3 k-points): 26 s on 32 vCPUs (Intel Xeon).", "r²SCAN+SOC single point with band energies (19 atoms, 36 k-points, with a search for the band edges over many further k-points): 26 s on 16 vCPUs (Intel Xeon).", "Together these used 21 vCPU-minutes.", "Of these, the runs added for a study of the band edges with spin–orbit coupling (methods run: r²SCAN+SOC) used 6.9 vCPU-minutes.", "A calculation may also rest on runs that weren't added for it."]}}